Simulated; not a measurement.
{"formula": "Cs2Tl2PtO6", "space_group": "C2/m", "property": "orbital make-up of the electronic states", "method": {"name": "r²SCAN, with Löwdin's projections of the states", "program": "our DFT code", "known_error": "In our tests on 61 crystals, our DFT code and VASP agreed within 0.05 eV on a centre and 1 point on a share nine times in ten, but another choice of orbitals often changes a share by 10 to 60% of itself, and typically moves a centre by 0.1 eV, or by 0.3 for an early metal's d and 0.7 for a metal's p."}, "notes": ["Our DFT code projects the states on free atoms' orbitals, made orthogonal by Löwdin's method, and our own script averages over energy, so counts and shares are approximate.", "A shell's centre is the mean energy of the middle 80% of its filled states, over all its element's atoms, and its marks are the means around their 10% and 90% points. Its count includes its share of the bonds, so a formally empty shell has one too.", "What a shell has below the lowest energy that is counted, as in the 2s bands of N, O and F, is left out, so its count can be short.", "Energies are from the valence-band top, and states are counted down to −12 eV, or −17 for Cs 5p and Tl 6s. A shell may have gaps between its marks, so its centre is a mean and needn't be a level. Weight in a distant band can pull a mark far out, and the centre too.", "The shares of the highest filled and the lowest empty state are means over any states that are degenerate with them. Those within 0.3 eV can differ, since a flatter band nearby can outweigh that state.", "The rest of the states lies in shells that aren't named, such as most elements' outer s, or in no orbital, as between the atoms. Most metals' empty p shells aren't projected on, so their neighbours' counts and shares take in part of that weight.", "The empty d shell of Cs isn't projected on, so the other atoms' shares take in part of that weight.", "These states are calculated without spin–orbit coupling, which would split Cs 5p, Pt 5d and Tl 6p.", "The remaining notes are on the crystal's structure and ground state.", "In our tests on compounds of Rh, Ir, Pd, Pt or Au with oxygen or a halogen, the gap in r²SCAN was typically 30 to 50% narrower than HSE06's, which may itself be too wide."], "structure": {"cell": {"a": 5.912, "b": 10.099, "c": 7.042, "beta": 106.56}, "sites": [["Cs", "4g", 0, 0.1684, 0], ["Tl", "4h", 0, 0.3346, 0.5], ["Pt", "2c", 0, 0, 0.5], ["O", "4i", 0.2388, 0, 0.3438], ["O", "8j", 0.2006, 0.1474, 0.6576]], "relaxed_in": "r²SCAN", "starting_structure": "a guess, made by putting other elements into another crystal's structure, and relaxing or resizing it with learned potentials"}, "values": {"filled_shells": {"Cs 5p": {"electrons_per_atom": 5.9, "centre_eV": -8.13, "lower_mark_eV": -9.4, "upper_mark_eV": -6.7}, "Tl 6s": {"electrons_per_atom": 0.9, "centre_eV": -5.11, "lower_mark_eV": -6.4, "upper_mark_eV": -1.8}, "Tl 6p": {"electrons_per_atom": 0.7, "centre_eV": -3.37, "lower_mark_eV": -7.0, "upper_mark_eV": -0.8}, "Pt 5d": {"electrons_per_atom": 7.6, "centre_eV": -3.47, "lower_mark_eV": -5.7, "upper_mark_eV": -0.3}, "O 2p": {"electrons_per_atom": 4.9, "centre_eV": -2.66, "lower_mark_eV": -5.8, "upper_mark_eV": -0.7}}, "shares_within_0.3_eV_of_the_valence_band_top_percent": {"O 2p": 54, "Pt 5d": 39, "Tl 6p": 3, "the rest": 4}, "shares_within_0.3_eV_of_the_conduction_band_bottom_percent": {"O 2p": 40, "Tl 6s": 18, "Pt 5d": 9, "the rest": 33}, "shares_of_the_highest_filled_state_percent": {"O 2p": 61, "Pt 5d": 35, "the rest": 4}, "shares_of_the_lowest_empty_state_percent": {"O 2p": 36, "Tl 6s": 14, "Pt 5d": 11, "the rest": 39}}, "ground_state": {"method": "r²SCAN", "program": "our DFT code", "energy_above_hull_meV_per_atom": 0, "magnetic_order": "none"}, "notes_on_the_results": {"notes": ["The highest energy at which Cs 5p holds most of the states is −6.90 eV, and the next band begins 0.35 eV above that."]}, "run_times": {"this_property": ["Our DFT code, r²SCAN single point with density of states (11 atoms, 100 k-points, 968-point k-mesh for the density of states): 16 s on 16 vCPUs (AMD EPYC)."]}}